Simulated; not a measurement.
{"formula": "Nb4NiSi", "space_group": "I422", "property": "Bader charges", "method": {"name": "r²SCAN, with Bader's analysis of the density", "program": "our DFT code", "known_error": "In our tests on over 100 crystals, our DFT code's and VASP's mean charges of an element differed by 0.01 e in the median, and by about 0.3 e at most, in perchlorates, where our DFT code's match a calculation with all the electrons."}, "notes": ["A Bader charge is not an oxidation state: in a salt it's usually smaller, and in an alloy it also counts how the atoms share the space.", "Our own script averages the atoms' charges, and gives any maximum of the density on a bond between two like atoms of a non-metal or metalloid to those atoms.", "Electrons between the atoms, as in an electride, count as an atom's unless the density has a maximum there."], "caution": "The crystal's structure or ground state is in some doubt; see the notes after the results.", "values": {"mean_charges_e": {"Nb": 0.63, "Ni": -1.24, "Si": -1.29}, "mean_basin_volumes_Å3": {"Nb": 16.1, "Ni": 14.7, "Si": 16.6}}, "structure": {"cell": {"a": 6.183, "c": 5.007}, "sites": [["Nb", "8j", 0.3418, 0.8418, 0.25], ["Ni", "2a", 0, 0, 0], ["Si", "2b", 0, 0, 0.5]], "relaxed_in": "r²SCAN", "starting_structure": "a guess, made by putting other elements into another crystal's structure, and relaxing or resizing it with learned potentials"}, "ground_state": {"method": "r²SCAN", "program": "our DFT code", "energy_above_hull_meV_per_atom": 9, "magnetic_order": "none"}, "notes_on_the_results": {"notes": ["The remaining notes are on the crystal's structure and ground state.", "The crystal lies 9 meV per atom above another structure of this formula, one from our own calculations in space group P4/nbm."]}, "run_times": {"this_property": ["Our DFT code, r²SCAN single point with Bader charges (6 atoms, 10×10×10 k-mesh): 26 s on 4 vCPUs (AMD EPYC)."]}}